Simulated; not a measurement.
{"formula": "TlAtO3", "space_group": "R3m", "property": "orbital make-up of the electronic states", "method": {"name": "r²SCAN, with Löwdin's projections of the states", "program": "our DFT code", "known_error": "In our tests on 61 crystals, our DFT code and VASP agreed within 0.05 eV on a centre and 1 point on a share nine times in ten, but another choice of orbitals often changes a share by 10 to 60% of itself, and typically moves a centre by 0.1 eV, or by 0.3 for an early metal's d and 0.7 for a metal's p."}, "notes": ["Our DFT code projects the states on free atoms' orbitals, made orthogonal by Löwdin's method, and our own script averages over energy, so counts and shares are approximate.", "A shell's centre is the mean energy of the middle 80% of its filled states, over all its element's atoms, and its marks are the means around their 10% and 90% points. Its count includes its share of the bonds, so a formally empty shell has one too.", "What a shell has below the lowest energy that is counted, as in the 2s bands of N, O and F, is left out, so its count can be short.", "Energies are from the valence-band top, and states are counted down to −12 eV, or −17 for Tl 6s. A shell may have gaps between its marks, so its centre is a mean and needn't be a level. Weight in a distant band can pull a mark far out, and the centre too.", "The shares of the highest filled and the lowest empty state are means over any states that are degenerate with them. Those within 0.3 eV can differ, since a flatter band nearby can outweigh that state.", "The rest of the states lies in shells that aren't named, such as most elements' outer s, or in no orbital, as between the atoms.", "These states are calculated without spin–orbit coupling, which would split At 6p and Tl 6p, and could mix or swap the make-up of the band edges.", "The remaining notes are on the crystal's structure and ground state.", "Nearly all the compounds of At from which the hull is built are copies of like elements' compounds, so a missing competing phase is likelier than usual.", "Spin–orbit coupling, left out unless a result names it, is strong in At. In our r²SCAN tests it raised four astatides' formation energies by 0.2 eV per At atom, lowered KAtF₄'s by as much, and narrowed the astatides' gaps by up to 0.9 eV.", "The gap in r²SCAN is typically 20 to 30% too narrow, by our tests.", "With spin–orbit coupling a gap in r²SCAN is usually too narrow, so it needn't be nearer the real one than the gap without."], "structure": {"cell": {"a": 6.25, "c": 7.759}, "sites": [["Tl", "3a", 0, 0, 0], ["At", "3a", 0, 0, 0.4988], ["O", "9b", 0.1777, 0.8223, 0.2949]], "relaxed_in": "r²SCAN", "starting_structure": "a guess, made by putting other elements into another crystal's structure, with its cell estimated from like compounds, by learned potentials and a fit to DFT's volumes"}, "values": {"filled_shells": {"Tl 6s": {"electrons_per_atom": 1.9, "centre_eV": -3.06, "lower_mark_eV": -5.0, "upper_mark_eV": -0.7}, "Tl 6p": {"electrons_per_atom": 0.5, "centre_eV": -2.79, "lower_mark_eV": -5.1, "upper_mark_eV": -1.5}, "At 6p": {"electrons_per_atom": 2.0, "centre_eV": -5.29, "lower_mark_eV": -6.7, "upper_mark_eV": -2.3}, "O 2p": {"electrons_per_atom": 4.9, "centre_eV": -2.44, "lower_mark_eV": -5.7, "upper_mark_eV": -1.0}}, "shares_within_0.3_eV_of_the_valence_band_top_percent": {"O 2p": 58, "At 6p": 23, "Tl 6p": 2, "the rest": 16}, "shares_within_0.3_eV_of_the_conduction_band_bottom_percent": {"At 6p": 65, "O 2p": 18, "Tl 6p": 3, "the rest": 15}, "shares_of_the_highest_filled_state_percent": {"O 2p": 46, "At 6p": 33, "Tl 6p": 4, "the rest": 17}, "shares_of_the_lowest_empty_state_percent": {"At 6p": 67, "O 2p": 15, "Tl 6p": 2, "the rest": 15}}, "ground_state": {"method": "r²SCAN", "program": "our DFT code", "energy_above_hull_meV_per_atom": 10, "magnetic_order": "none"}, "run_times": {"this_property": ["Our DFT code, r²SCAN single point with density of states (5 atoms, 6×6×6 k-mesh, 13×13×13 k-mesh for the density of states): 36 s on 4 vCPUs (Intel Xeon)."]}}